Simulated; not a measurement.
{"formula": "TlAuI6", "space_group": "P-1", "property": "effective masses", "method": {"name": "r²SCAN+rVV10 without spin–orbit coupling or phonons, as the bare bands' conductivity masses, averaged over each edge's carriers at 300 K", "program": "The DFT code and BoltzTraP2 26.3.1", "known_error": "We have no test on the edges of a gap that may lie between d levels, whose masses depend strongly on the functional."}, "notes": ["A carrier's mass is the harmonic mean over directions.", "The distance to the next band is the least at one k-point, among the states within 0.1 eV of the edge.", "Spin–orbit coupling on its heavy atoms can change the masses markedly.", "Coordinates of k are in the reciprocal axes of the conventional cell."], "caution": "The crystal's structure or ground state is in some doubt; see the notes after the results.", "values": {"electron_mass_mₑ": 0.52, "electron_masses_by_direction_mₑ": {"at 20° from [1−11]": 0.27, "at 4° from [10−1]": 0.53, "at 30° from [111]": 3.7}, "electron_density_of_states_mass_mₑ": 0.74, "effective_density_of_conduction_states_at_300_K_per_cm3": 1.6e+19, "conduction_bottom_at": "zone-boundary point k = (0, 0.5, −0.5)", "distance_to_the_next_conduction_band_eV": 0.95, "hole_mass_mₑ": 1.1, "hole_masses_by_direction_mₑ": {"at 9° from [1−1−1]": 0.6, "at 22° from [110]": 1.2, "at 22° from [1−11]": 3.3}, "hole_density_of_states_mass_mₑ": 1.7, "effective_density_of_valence_states_at_300_K_per_cm3": 5.6e+19, "valence_top_at": "zone-boundary point k = (0.5, −0.5, 0)", "distance_to_the_next_valence_band_eV": 0.16}, "structure": {"cell": {"a": 4.772, "b": 8.829, "c": 7.876, "alpha": 91.54, "beta": 105.73, "gamma": 92.76}, "sites": [["Tl", "1a", 0, 0, 0], ["Au", "1e", 0.5, 0.5, 0], ["I", "2i", 0.2139, 0.112, 0.5906], ["I", "2i", 0.2595, 0.6294, 0.2311], ["I", "2i", 0.4156, 0.7444, 0.8093]], "relaxed_in": "r²SCAN+rVV10", "starting_structure": "a guess, made by putting other elements into another crystal's structure, and relaxing or resizing it with learned potentials"}, "ground_state": {"method": "r²SCAN+rVV10", "program": "dft", "energy_above_hull_meV_per_atom": 14, "magnetic_order": "none"}, "notes_on_the_results": {"notes": ["The remaining notes are on the crystal's structure and ground state.", "Learned potentials relaxed some other structures of this formula and put them higher, and DFT didn't calculate them, so one may still be lower.", "In our tests on compounds of Rh, Ir, Pd, Pt or Au with oxygen or a halogen, so narrow a gap in r²SCAN+rVV10 was typically 45 to 65% narrower than HSE06's, which may itself be too wide."]}, "run_times": {"this_property": ["r²SCAN+rVV10 single point with band energies, 5 runs (8 atoms, 84 k-points): from 23 s (bands at 82 k-points) to 35 s (bands at 320 k-points) on 16 vCPUs (Intel Xeon), summing to 2.3 min.", "BoltzTraP2, band interpolation and Boltzmann transport (8 atoms, 4 bands, 603 irreducible k-points): 7 s on 4 vCPUs (Intel Xeon).", "Together these used 37 vCPU-minutes."]}}